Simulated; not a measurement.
{"formula": "KScCl4", "space_group": "Pbcn", "property": "lattice thermal conductivity", "of": {"temperature_K": 300}, "method": {"name": "harmonic phonons by finite displacements in r²SCAN+rVV10", "program": "Our DFT code for the forces and phonopy 4.13 for the interpolation, with our own scripts for the force constants and sums", "known_error": "In our tests of r²SCAN, 11 of 136 crystals with a measured structure had an imaginary mode, and in 7 crystals whose lowest mode was at 20i to 73i cm⁻¹, VASP's lay within 9 cm⁻¹ of it."}, "notes": ["The remaining notes are on the crystal's structure and ground state.", "The gap of a halide in r²SCAN+rVV10 is typically 25 to 35% too narrow, by our tests."], "values": {"conductivity_W_per_m_K": null}, "structure": {"cell": {"a": 6.777, "b": 16.416, "c": 6.412}, "sites": [["K", "4c", 0, 0.1748, 0.25], ["Sc", "4c", 0, 0.433, 0.25], ["Cl", "8d", 0.2037, 0.4538, 0.5737], ["Cl", "8d", 0.2278, 0.3317, 0.1285]], "relaxed_in": "r²SCAN+rVV10", "starting_structure": "a guess, made by putting other elements into another crystal's structure, and relaxing or resizing it with learned potentials"}, "ground_state": {"method": "r²SCAN+rVV10", "program": "our DFT code", "energy_above_hull_meV_per_atom": 15, "magnetic_order": "none"}, "notes_on_the_results": {"notes": ["No conductivity was calculated, since the Boltzmann equation needs every phonon to be real.", "There are imaginary modes at 2 of the 8 wavevectors that were calculated. The lowest calculated mode is 16i cm⁻¹ at Γ. It has 70% of its kinetic energy on Cl and 26% on K. So the crystal would probably distort at 0 K, unless zero-point motion prevents it. Heat can make such a structure stable, which harmonic phonons can't show."]}, "run_times": {"this_property": ["Our DFT code, r²SCAN+rVV10 single point, 85 runs: from 10 s (24 atoms, 32 k-points) to 98 s (48 atoms, 16 k-points) on 16 vCPUs, summing to 58 min.", "Our DFT code, r²SCAN DFPT permittivity and Born charges with their ground state (24 atoms, 18 k-points, further k-points of its own for the field's response): 41 s on 16 vCPUs (Intel Xeon).", "phonopy, phonon spectrum and thermal properties from given force constants (24 atoms): 4 s on 4 vCPUs (AMD EPYC).", "phonopy, phonon density of states from given force constants (24 atoms): 2 s on 4 vCPUs (AMD EPYC).", "Together these used 16 vCPU-hours."]}}